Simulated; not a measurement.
{"series": "Adsorption of AcOH on β-Ga₂O₃(010)", "what_changes": "how the surface is ended", "about": "These values are gathered from the members' own records, and the series may have further members that aren't given here. A pair of members is compared in the methods that have both. The methods disagree on it if two put it in opposite orders, each by more than any stated margin, and it's otherwise too close to tell if one is within that margin. Signs are counted likewise. A percentage is null where the mean size is within the margin. Agreement between methods doesn't show that they're right.", "quantities": [{"quantity": "adsorption energy, in eV", "methods_and_checks": ["Plane-wave PAW DFT, with one adsorbate in a periodic slab's cell. A learned potential proposed the poses, r²SCAN+rVV10 relaxed the best, and the other functionals took its lowest structure, which they relaxed again on metals and left as it was elsewhere, so another form may be lower in them. Each value is for the lowest structure found in which the adsorbate stays whole, counted from the clean slab and the free adsorbate, and is negative for binding. A member that reacted in every start, or in effect in its lowest structure, is missing. Reactions weren't searched for and no barrier was calculated, so a member with no remark on a lower product may be only metastable too. Members can also differ in their cell, as each one's coverage shows, and unlike surfaces in their slab's thickness and in how fully they're ended."], "members": [{"member": "bare β-Ga₂O₃(010)", "note": "0.7 per nm²; O bonded to the surface's Ga at 1.86 Å, hydrogen-bonded, with 2 Ga–O bonds of the slab opened; counted from a metastable form of the clean slab; the search also met a lower product of a reaction, at -3.43 eV in r²SCAN+rVV10", "r²SCAN+rVV10": -2.15, "rev-vdW-DF2": -1.83, "RPBE-D3": -1.49, "HSE06-D3": -2.14, "ωB97M-V": -2.18}, {"member": "fluorinated β-Ga₂O₃(010), with 2.9 terminal F and 8.7 bridging F per nm²", "note": "0.7 per nm²; O bonded to the surface's Ga at 1.97 Å, hydrogen-bonded; counted from a metastable form of the clean slab; its class is unchecked against measurements", "r²SCAN+rVV10": -1.89, "rev-vdW-DF2": -1.61, "RPBE-D3": -1.35, "HSE06-D3": -1.71, "ωB97M-V": -1.85}, {"member": "hydroxylated β-Ga₂O₃(010), with 5.8 terminal OH and 5.8 bridging OH per nm²", "note": "0.7 per nm²; O bonded to the surface's Ga at 2.07 Å, hydrogen-bonded; counted from a metastable form of the clean slab; its class is unchecked against measurements", "r²SCAN+rVV10": -1.47, "rev-vdW-DF2": -1.25, "RPBE-D3": -1.13, "HSE06-D3": -1.32, "ωB97M-V": -1.37}], "agreement": {"margin": 0.05, "all methods": {"on_each_member's_sign": {"agree": 3, "disagree": 0}, "on_each_pair's_order": {"agree": 3, "disagree": 0}}, "rev-vdW-DF2 against r²SCAN+rVV10": {"on_each_member's_sign": {"agree": 3, "disagree": 0}, "on_each_pair's_order": {"agree": 3, "disagree": 0}, "mean_difference": 0.273, "mean_absolute_difference_as_percent_of_the_mean_size": 14.9, "mean_absolute_difference_in_changes_between_members_as_percent_of_their_mean_size": 14.7}, "RPBE-D3 against r²SCAN+rVV10": {"on_each_member's_sign": {"agree": 3, "disagree": 0}, "on_each_pair's_order": {"agree": 3, "disagree": 0}, "mean_difference": 0.513, "mean_absolute_difference_as_percent_of_the_mean_size": 27.9, "mean_absolute_difference_in_changes_between_members_as_percent_of_their_mean_size": 47.1}, "HSE06-D3 against r²SCAN+rVV10": {"on_each_member's_sign": {"agree": 3, "disagree": 0}, "on_each_pair's_order": {"agree": 3, "disagree": 0}, "mean_difference": 0.113, "mean_absolute_difference_as_percent_of_the_mean_size": 6.2, "mean_absolute_difference_in_changes_between_members_as_percent_of_their_mean_size": 25.0}, "ωB97M-V against r²SCAN+rVV10": {"on_each_member's_sign": {"agree": 3, "disagree": 0}, "on_each_pair's_order": {"agree": 3, "disagree": 0}, "mean_difference": 0.0367, "mean_absolute_difference_as_percent_of_the_mean_size": 3.1, "mean_absolute_difference_in_changes_between_members_as_percent_of_their_mean_size": 19.1}}}]}